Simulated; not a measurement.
{"formula": "Sr2Ni6B", "space_group": "Fm-3m", "property": "orbital make-up of the electronic states", "method": {"name": "r²SCAN, with Löwdin's projections of the states", "program": "our DFT code", "known_error": "In our tests on 61 crystals, our DFT code and VASP agreed within 0.05 eV on a centre and 1 point on a share nine times in ten, but another choice of orbitals often changes a share by 10 to 60% of itself, and typically moves a centre by 0.1 eV, or by 0.3 for an early metal's d and 0.7 for a metal's p."}, "notes": ["Our DFT code projects the states on free atoms' orbitals, made orthogonal by Löwdin's method, and our own script averages over energy, so counts and shares are approximate.", "A shell's centre is the mean energy of the middle 80% of its filled states, over all its element's atoms, and its marks are the means around their 10% and 90% points. Its count includes its share of the bonds, so a formally empty shell has one too.", "Energies are from the Fermi level, and states are counted down to −12 eV, or −17 for B 2p. A shell may have gaps between its marks, so its centre is a mean and needn't be a level. Weight in a distant band can pull a mark far out, and the centre too.", "Densities of states are of both spins, and are converged to about 5%, except beside narrow peaks and in dips. Those at the Fermi level are averaged over about 0.1 eV, so beside a steep edge they take in its tail.", "The rest of the states lies in shells that aren't named, such as most elements' outer s, or in no orbital, as between the atoms. Most metals' empty p shells aren't projected on, so their neighbours' counts and shares take in part of that weight.", "The empty d shell of Sr is projected on for the shares, and not for the counts.", "The d shell of Sr is wide enough to take in part of the neighbours' states, so its weight at the Fermi level can be too high."], "structure": {"cell": {"a": 7.937}, "sites": [["Sr", "8c", 0.25, 0.25, 0.25], ["Ni", "24e", 0.2597, 0, 0], ["B", "4a", 0, 0, 0]], "relaxed_in": "r²SCAN", "starting_structure": "a guess, made by putting other elements into a known structure and scaling its cell"}, "values": {"filled_shells": {"Ni 3d": {"electrons_per_atom": 9.0, "centre_eV": -1.33, "lower_mark_eV": -2.6, "upper_mark_eV": -0.4}, "B 2p": {"electrons_per_atom": 2.9, "centre_eV": -3.62, "lower_mark_eV": -4.8, "upper_mark_eV": -1.3}}, "states_at_the_fermi_level_per_eV_per_atom": 0.37, "mean_states_per_eV_per_atom_in_ranges_from_the_fermi_level": {"−1.5 to 0 eV": 2.6, "−0.3 to 0 eV": 1.54, "0 to 0.3 eV": 0.18, "0 to 1.5 eV": 0.26}, "shares_at_the_fermi_level_percent": {"Ni 3d": 79, "Sr 4d": 7, "B 2p": 4, "the rest": 10}, "states_at_the_fermi_level_per_eV_per_atom_of_its_element": {"Sr 4d": 0.11, "Ni 3d": 0.44, "B 2p": 0.12}}, "ground_state": {"method": "r²SCAN", "program": "our DFT code", "energy_above_hull_meV_per_atom": 297, "magnetic_order": "none"}, "notes_on_the_results": {"notes": ["Within 1.5 eV of the Fermi level the density of states, per eV and atom and averaged over about 0.1 eV, is highest (4.60) at −0.80 eV. It stays above half of that from −1.83 to −0.68 eV, which reaches beyond those 1.5 eV. Within 1.5 eV of the Fermi level it is lowest (0.063) at +1.10 eV."]}, "run_times": {"this_property": ["Our DFT code, r²SCAN single point with density of states, 2 runs (9 atoms, 8×8×8 k-mesh, 14×14×14 k-mesh for the density of states): 26 to 27 s each on 4 vCPUs (AMD EPYC).", "Of these, the runs added for the analysis of the shells (methods run: r²SCAN) used 1.7 vCPU-minutes.", "Of these, the runs added for the analysis of the Fermi level (methods run: r²SCAN) used 1.8 vCPU-minutes.", "A calculation may also rest on runs that weren't added for it."]}}